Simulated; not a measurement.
{"formula": "Ti3S4", "space_group": "P6_3/m", "property": "orbital make-up of the electronic states", "method": {"name": "r²SCAN, with Löwdin's projections of the states", "program": "our DFT code", "known_error": "In our tests on 61 crystals, our DFT code and VASP agreed within 0.05 eV on a centre and 1 point on a share nine times in ten, but another choice of orbitals often changes a share by 10 to 60% of itself, and typically moves a centre by 0.1 eV, or by 0.3 for an early metal's d and 0.7 for a metal's p."}, "notes": ["Our DFT code projects the states on free atoms' orbitals, made orthogonal by Löwdin's method, and our own script averages over energy, so counts and shares are approximate.", "A shell's centre is the mean energy of the middle 80% of its filled states, over all its element's atoms, and its marks are the means around their 10% and 90% points. Its count includes its share of the bonds, so a formally empty shell has one too.", "Energies are from the Fermi level, and states are counted down to −17 eV. A shell may have gaps between its marks, so its centre is a mean and needn't be a level. Weight in a distant band can pull a mark far out, and the centre too.", "Densities of states are of both spins, and are converged to about 5%, except beside narrow peaks and in dips. Those at the Fermi level are averaged over about 0.1 eV, so beside a steep edge they take in its tail.", "The rest of the states lies in shells that aren't named, such as most elements' outer s, or in no orbital, as between the atoms. Most metals' empty p shells aren't projected on, so their neighbours' counts and shares take in part of that weight."], "caution": "The crystal's structure or ground state is in some doubt; see the notes after the results.", "values": {"filled_shells": {"Ti 3d": {"electrons_per_atom": 2.9, "centre_eV": -2.83, "lower_mark_eV": null, "upper_mark_eV": -0.3}, "S 3p": {"electrons_per_atom": 4.6, "centre_eV": -4.44, "lower_mark_eV": -6.4, "upper_mark_eV": -2.9}}, "states_at_the_fermi_level_per_eV_per_atom": 0.27, "mean_states_per_eV_per_atom_in_ranges_from_the_fermi_level": {"−1.5 to 0 eV": 0.38, "−0.3 to 0 eV": 0.39, "0 to 0.3 eV": 0.36, "0 to 1.5 eV": 0.79}, "shares_at_the_fermi_level_percent": {"Ti 3d": 88, "S 3p": 8, "the rest": 5}, "states_at_the_fermi_level_per_eV_per_atom_of_its_element": {"Ti 3d": 0.55, "S 3p": 0.037}}, "structure": {"cell": {"a": 9.475, "c": 3.412}, "sites": [["Ti", "6h", 0.4867, 0.1337, 0.25], ["S", "2c", "1/3", "2/3", 0.25], ["S", "6h", 0.3578, 0.3091, 0.25]], "relaxed_in": "r²SCAN", "starting_structure": "a guess, made by putting other elements into another crystal's structure, and relaxing or resizing it with learned potentials"}, "ground_state": {"method": "r²SCAN", "program": "our DFT code", "energy_above_hull_meV_per_atom": 0, "magnetic_order": "none"}, "notes_on_the_results": {"notes": ["Part of Ti 3d lies far down, among the s bands, which pull its lower mark down to −8.1 eV, so that isn't given as a value.", "Within 1.5 eV of the Fermi level the density of states, per eV and atom and averaged over about 0.1 eV, is highest (1.39) at +1.30 eV. Within 1.5 eV of the Fermi level it is lowest (0.012) at the lower end of that range.", "The remaining notes are on the crystal's structure and ground state.", "Only estimates put some other structures of this formula higher, so one may still be lower. They rest partly on a stored DFT result in our DFT code's r²SCAN+rVV10, shifted by a fit to the scale of our DFT code's r²SCAN, and partly on a structure that a learned potential relaxed, and DFT didn't."]}, "run_times": {"this_property": ["Our DFT code, r²SCAN single point with density of states (14 atoms, 250 k-points, 1,216-point k-mesh for the density of states): 17 s on 16 vCPUs (AMD EPYC)."]}}